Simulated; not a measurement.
{"property": "segregation of a dopant, solute or vacancy to a planar fault", "host": "Ag", "host_structure": "fcc", "fault": "top of the slip by 1/6[1 1 -2] on (1 1 1)", "guest": "P on a site of Ag", "series": ["Guests on sites of Ag at the top of the slip by 1/6[1 1 -2] on (1 1 1) in fcc Ag"], "definition": "A segregation energy is that of the cell with the guest at a site, less that with it at the reference, 10.7 Å from the fault's middle. A negative one means that the fault binds the guest. The crystal has slipped by 0.52 of the vector, where its energy is highest, so a negative one lowers the barrier to slip.", "method": "r²SCAN, with plane waves and PAW, in a fixed periodic cell of 108 sites, in which the faults lie 21 Å apart and the guest 10.1 Å from its images. The learned potential PET-MAD, which knows no charge, relaxed 15 starts, with the guest or its neighbours pushed off each site. r²SCAN relaxed every atom, from each ideal site, keeping each start's symmetry, with each atomic plane's centre held sideways. The plane waves faded out smoothly about a cutoff of 420 eV, with Gaussian smearing of 0.2 eV, and energies are taken to zero width. It was relaxed on 4×4×1 k-points, and its energy is on 6×6×2. The DFT code's search for lower electronic states ran on each final structure, on the coarser mesh, and included magnetic ones. PBEsol and RPBE repeated the main sites as single points on r²SCAN's structures, at 330 and 330 eV. The structures were scaled by 0.988 for PBEsol and 1.026 for RPBE, which brings the pure host to that functional's own volume. There is no spin–orbit coupling, and no vibration or temperature. Neighbours are listed out to 3.54 Å, or to 1.22 times the nearest one's distance if that is more.", "known_errors": "These segregation energies haven't been checked against measurements. Wider or longer cells, or denser k-meshes, moved the energies of ten substitutional solutes in nonmagnetic elemental metals by 0.005 eV (5%) on average, and at most by 0.02. Larger cells weren't tried in compounds. A search with three times the starts and no symmetry changed one of 13 cases drawn at random, none of them an interstitial, by over 0.01 eV. That was Ni in TiN, by 0.06, which can leave its site in several directions. A metal's expansion is an estimate, corrected by the finer mesh's stress and a guessed stiffness, and can differ by 0.05 Å from its relaxed structure's.", "segregation_energy_on_the_site_nearest_the_fault's_middle_eV": {"r2SCAN": -0.064, "PBEsol": -0.083, "RPBE": -0.05}, "agreement": "The methods agree on the sign. They span 0.033, or 50% of their mean size.", "sites": [{"height_ang": -1.22, "segregation_energy_eV": {"r2SCAN": -0.064, "PBEsol": -0.083, "RPBE": -0.05}, "r2SCAN": {"without_the_guest": {"neighbours_ang": "2 Ag at 2.839, 9 Ag at 2.904, 1 Ag at 3.479, 1 Ag at 3.527", "bader_charge_e": 0.0}, "neighbours_ang": "2 Ag at 2.806, 1 Ag at 2.826, 2 Ag at 2.853, 2 Ag at 2.866, 4 Ag at 2.910", "move_off_the_site_ang": 0.06, "bader_charge_e": -0.49, "segregation_on_the_coarser_mesh_eV": -0.063}}, {"height_ang": -3.59, "segregation_energy_eV": {"r2SCAN": -0.002, "PBEsol": -0.013, "RPBE": 0.002}, "r2SCAN": {"without_the_guest": {"neighbours_ang": "12 Ag at 2.903", "bader_charge_e": 0.0}, "neighbours_ang": "12 Ag at 2.892", "move_off_the_site_ang": 0.0, "bader_charge_e": -0.49, "segregation_on_the_coarser_mesh_eV": 0.006}}, {"height_ang": -5.96, "segregation_energy_eV": {"r2SCAN": 0.004}, "r2SCAN": {"without_the_guest": {"neighbours_ang": "12 Ag at 2.903", "bader_charge_e": 0.0}, "neighbours_ang": "12 Ag at 2.892", "move_off_the_site_ang": 0.0, "bader_charge_e": -0.49, "segregation_on_the_coarser_mesh_eV": 0.007}}, {"height_ang": -8.33, "segregation_energy_eV": {"r2SCAN": 0.002}, "r2SCAN": {"without_the_guest": {"neighbours_ang": "12 Ag at 2.903", "bader_charge_e": 0.0}, "neighbours_ang": "12 Ag at 2.892", "move_off_the_site_ang": 0.0, "bader_charge_e": -0.49, "segregation_on_the_coarser_mesh_eV": 0.004}}, {"height_ang": -10.7, "role": "the reference", "stands_at_eV": 0.0, "r2SCAN": {"without_the_guest": {"neighbours_ang": "12 Ag at 2.903", "bader_charge_e": 0.0}, "neighbours_ang": "12 Ag at 2.892", "move_off_the_site_ang": 0.0, "bader_charge_e": -0.49}}], "change_in_the_fault's_energy_for_each_percent_of_those_sites_mJ_per_m2": {"about": "It's an estimate for dilute guests spread at random, with no segregation. One part sums the energies on the 6 atomic planes of Ag nearest the fault, and is uncertain by about 0.7, from the reference alone. The other is from the fault's own stress, as each per cent changes the lattice by −0.023%, taken as alike along all axes.", "r2SCAN": -2.9, "its_parts": {"from_the_sites": -2.7, "from_the_lattice": -0.2}}, "relaxation_volume_at_the_reference_from_the_cell's_pressure_r2SCAN_ang3": -1.2, "clean_fault_r2SCAN": {"energy_mJ_per_m2": 103, "expansion_along_the_normal_ang": 0.07, "volume_for_each_site_ang3": 17.36}, "perfect_crystal_r2SCAN": {"space_group": "Fm-3m (225)", "unstrained_cell_to_which_the_indices_refer": {"a_ang": 4.105, "b_ang": 4.105, "c_ang": 4.105, "alpha": 90.0, "beta": 90.0, "gamma": 90.0}, "bulk_modulus_at_fixed_shape_and_sites_GPa": 103}, "structures_r2SCAN": {"about": "The atoms are those nearest the guest, in Å from it, with z along the fault's normal.", "cell_ang": [[8.708, -5.028, 0.0], [0.0, 10.055, 0.0], [0.755, 0.436, 21.407]], "at_a_height_of_-1.22_ang": ["P 0.000 0.000 0.000", "Ag 0.769 -1.196 2.418", "Ag -0.652 1.264 2.418", "Ag -1.414 -0.816 -2.307", "Ag -1.410 -2.480 0.061", "Ag -2.853 0.018 0.061", "Ag 1.477 -0.815 -2.316", "Ag 0.033 1.687 -2.316", "Ag 1.469 2.511 0.063", "Ag 2.909 0.017 0.063", "Ag 1.485 -2.504 0.027", "Ag -1.426 2.538 0.027", "Ag -2.157 -1.245 2.530", "Ag 2.275 1.313 2.525", "Ag 0.026 -3.353 -2.338", "Ag -2.891 1.699 -2.338", "Ag 2.946 1.701 -2.323", "Ag -0.675 -3.741 2.489", "Ag -3.578 1.286 2.489", "Ag 3.690 -1.223 2.492", "Ag 0.786 3.807 2.492", "Ag -0.665 -0.384 4.837", "Ag -4.318 -0.817 -2.317", "Ag -2.866 -3.331 -2.317", "Ag 0.028 -1.657 -4.690", "Ag -1.421 0.853 -4.690", "Ag 1.483 0.856 -4.690", "Ag 2.224 -3.720 2.481", "Ag -2.110 3.786 2.481", "Ag -4.325 -2.497 0.058"], "at_the_reference": ["P 0.000 0.000 0.000", "Ag 1.445 -2.504 0.000", "Ag -1.445 2.504 0.000", "Ag 1.445 2.504 0.001", "Ag 2.892 0.000 0.001", "Ag 0.000 -1.668 2.363", "Ag 1.445 -0.834 -2.363", "Ag -1.445 -2.504 -0.001", "Ag -1.445 0.834 2.363", "Ag 0.000 1.668 -2.363", "Ag -2.892 0.000 -0.001", "Ag 1.444 0.834 2.364", "Ag -1.444 -0.834 -2.364", "Ag 2.916 1.684 -2.382", "Ag -2.916 -1.684 2.382", "Ag 0.000 -3.367 -2.383", "Ag 2.916 -1.684 2.383", "Ag -2.916 1.684 -2.383", "Ag 0.000 3.367 2.383", "Ag 2.894 3.348 2.368", "Ag -4.346 -0.832 -2.368", "Ag 4.346 0.832 2.368", "Ag -2.894 -3.348 -2.368", "Ag 1.454 -4.181 2.367", "Ag 2.894 -3.350 -2.367", "Ag -2.894 3.350 2.367", "Ag -1.454 4.181 -2.367", "Ag 1.452 0.838 -4.739", "Ag -1.452 -0.838 4.739", "Ag 1.450 -0.838 4.740"]}, "run_times": ["r²SCAN relaxation of the perfect crystal, in the DFT code (1 atoms): 11 s on 8 vCPUs (AMD EPYC).", "r²SCAN single points of the perfect crystal, in the DFT code (9 atoms): 43 s on 8 vCPUs (AMD EPYC).", "r²SCAN relaxations and single points along a slip, in the DFT code, 2 runs (9 atoms): 97 to 761 s each on 16 vCPUs (AMD EPYC).", "a search of a guest's sites and forms on the learned potential PET-MAD (108 atoms): 51 s on 16 vCPUs (AMD EPYC).", "r²SCAN runs of the wide cell without a guest, in the DFT code, 2 runs (108 atoms): 71 to 490 s each on 16 vCPUs (AMD EPYC).", "r²SCAN relaxation and single point of a guest at one site, in the DFT code, 5 runs (108 atoms): 1,249 to 2,435 s each on 16 vCPUs (AMD EPYC 9755, Intel Xeon 6975P-C, Intel Xeon Platinum 8488C).", "PBEsol search for the perfect crystal's volume, in the DFT code (1 atoms): 5 s on 8 vCPUs (AMD EPYC).", "PBEsol single points on r²SCAN's structures, in the DFT code, 3 runs (108 atoms): 304 to 521 s each on 16 vCPUs (AMD EPYC 9755, Intel Xeon 6975P-C).", "RPBE search for the perfect crystal's volume, in the DFT code (1 atoms): 6 s on 8 vCPUs (AMD EPYC).", "RPBE single points on r²SCAN's structures, in the DFT code, 3 runs (108 atoms): 521 to 1,078 s each on 16 vCPUs (AMD EPYC 9755, Intel Xeon)."]}